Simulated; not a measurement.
{"property": "nucleation of a metal on a surface: a small cluster, flat against heaped", "metal": "Ag", "atoms": 3, "substrate": "bare wurtzite ZnO(10-10)", "series": ["Ag clusters on bare wurtzite ZnO(10-10), by the number of atoms", "Clusters of 3 atoms on bare wurtzite ZnO(10-10), by the metal", "Clusters of 3 Ag atoms, by the substrate"], "slab": "The slab was cut from the bulk crystal, with 4 bilayers, of which the lowest 2 are held. Its back is bare and relaxed. Its cell has 128 atoms.", "method": "Plane-wave PAW DFT, with a dipole correction, a 2×2 k-mesh shifted off Γ and 0.03 eV of Gaussian smearing, from which the energies are extrapolated to none. r²SCAN+rVV10 (cutoff 570 eV) chose the structures. PBEsol (510 eV) and rev-vdW-DF2 (510 eV) relaxed those again wherever they give a value, with no wider search. All are on r²SCAN+rVV10's lattice. In the DFT code each final energy had a search for lower electronic states with collinear spins, which doesn't try every magnetic order. There is no spin–orbit, zero-point or thermal term, and no vibrations were calculated. The free atom is in each method's lowest state, which needn't be the real atom's.", "search": "The learned potentials PET-MAD-S v1.6.0 and PET-OMat-S v1.0.0 (with D3) and a third one relaxed 370 random, grown and altered starts, and any that split or came within 4.3 Å of its periodic image was dropped. r²SCAN+rVV10 at 450 eV on a 1×1 k-mesh shifted off Γ began to relax 17 of their low structures, and went on with 7, of which 4 had the full settings. A potential also chose some of the relaxations' steps, but every structure here ends on DFT's own forces (at most 0.06 eV/Å, or 0.08 in the other relaxed methods).", "definitions": "A cluster is heaped if an atom sits on top of others, or stands over 1.2 Å above one and clearly further from the slab, so an upright one counts. Any other is called flat, and can be tilted, puckered or even three-dimensional. Either may be a saddle. One under which a bond of the slab has parted counts apart, as reacted. Reactions, alloying and defects weren't searched for. But for their difference, the energies are of the lower of flat and heaped, and a positive binding is a gain.", "known_errors": "This method missed our own marks against measurements. In r²SCAN+rVV10, dimers' binding on metals had a median error of 47% (0.09 eV; always guessing the measured median gives 34%), too strong in 6 of 14, with the right sign in 10 of 11 changes over 0.1 eV. Lone atoms' binding, nearly all on metals, had a median error of 26% (0.53 eV; always guessing the measured median gives 15%), too strong in 21 of 26, with the right sign in 48 of 62 changes over 0.1 eV. Whether the flat cluster of six is the lower gave the observed wetting in 50 of 59 pairs, and wrongly said 'wets' in 9 and 'does not wet' in 0, while guessing that metals alone are wetted gets 50. No nitride, silica or passivated face was among these. A search of twice the effort from another seed, on 25 random pairs of this sort, ended over 0.1 eV lower for 8 of 129 structures and as much higher for 1 (by at most 1.2 eV, or 11% of that one's binding against free atoms). It found 6 forms that the first hadn't, and missed 3. With a denser mesh (and a metal one layer thicker) or a wider sheet, the binding per atom of 12 clusters of four against free atoms moved by at most 0.09 eV (2%). Heaped less flat moved by at most 0.11 eV (10% of its mean size), but for one case whose new search missed the lowest heap, by 2.0 eV.", "energies_eV": {"heaped less flat, for the whole cluster (positive if flat is lower)": {"r²SCAN+rVV10": 0.42, "PBEsol": 0.26, "rev-vdW-DF2": 0.24}, "binding per atom, against lone adatoms": {"r²SCAN+rVV10": 0.73, "PBEsol": 0.81, "rev-vdW-DF2": 0.67}, "binding of the last atom, against a lone adatom": {"r²SCAN+rVV10": 0.63, "PBEsol": 0.79, "rev-vdW-DF2": 0.56}, "energy per atom over the bulk metal": {"r²SCAN+rVV10": 1.09, "PBEsol": 1.09, "rev-vdW-DF2": 0.95}, "binding per atom, against free atoms": {"r²SCAN+rVV10": 2.09, "PBEsol": 2.0, "rev-vdW-DF2": 1.82}}, "agreement_on_the_sign": {"heaped less flat, for the whole cluster (positive if flat is lower)": "all 3 methods agree", "binding per atom, against lone adatoms": "all 3 methods agree"}, "structures_in_r²SCAN+rVV10": {"surface_cell_ang": [[12.9, 0.0], [0.0, 10.39]], "flat": {"shape": "planar", "raised_atoms": 0, "distances_between_neighbours_ang": [2.69, 2.69, 2.8], "each_atom's_nearest_in_the_slab_ang": ["Zn 2.67, Zn 2.67, O 2.91, O 2.91", "O 2.30, Zn 2.59", "O 2.30, Zn 2.59"], "heights_over_the_clean_slab's_highest_atom_but_H_ang": [2.01, 1.77, 1.76], "largest_move_of_a_slab_atom_but_H_ang": 0.29, "bader_charge_e": 0.42, "atoms'_Hirshfeld_moments_muB": [-0.1, -0.2, -0.2], "moment_of_the_cell_muB": -1.0, "highest_filled_and_lowest_empty_level_on_the_mesh_from_the_vacuum_eV": [-3.96, -3.73], "binding_within_the_cluster_lifted_off_and_frozen_eV": 2.84, "binding_of_that_frozen_cluster_to_the_slab_eV": 3.42, "distance_to_its_periodic_image_ang": 8.2, "atoms_from_its_middle_ang": ["Ag 0.00 1.52 0.17", "Ag -1.40 -0.76 -0.08", "Ag 1.40 -0.76 -0.09"], "nearest_slab_atoms_ang": ["O 1.60 -2.27 -1.81", "O -1.60 -2.27 -1.81", "Zn -1.60 1.06 -1.92", "Zn 1.60 1.06 -1.92", "O 1.58 2.96 -1.81", "O -1.58 2.95 -1.81", "Zn 0.00 -1.59 -2.74", "O 0.00 0.36 -2.88", "Zn -3.23 -1.61 -2.68", "Zn 3.24 -1.61 -2.68"]}, "heaped": {"shape": "planar", "raised_atoms": 1, "distances_between_neighbours_ang": [2.62, 2.64, 2.8], "each_atom's_nearest_in_the_slab_ang": ["O 2.24", "O 2.37, O 2.53, Zn 2.66", "Zn 4.08"], "heights_over_the_clean_slab's_highest_atom_but_H_ang": [1.6, 1.72, 3.62], "largest_move_of_a_slab_atom_but_H_ang": 0.18, "bader_charge_e": 0.57, "atoms'_Hirshfeld_moments_muB": [0.0, 0.0, 0.1], "moment_of_the_cell_muB": 0.7, "work_function_eV": 3.5, "binding_within_the_cluster_lifted_off_and_frozen_eV": 2.88, "binding_of_that_frozen_cluster_to_the_slab_eV": 2.96, "distance_to_its_periodic_image_ang": 7.7, "atoms_from_its_middle_ang": ["Ag -0.63 -1.27 -0.71", "Ag -0.04 1.46 -0.59", "Ag 0.68 -0.19 1.30"], "nearest_slab_atoms_ang": ["O -1.46 -2.68 -2.24", "O -1.44 2.40 -2.26", "O 1.64 2.41 -2.23", "Zn -1.52 0.54 -2.60", "Zn 1.68 0.56 -2.58", "Zn 0.15 -2.15 -3.30", "O 0.10 -0.19 -3.38", "Zn 0.11 3.07 -3.24", "O 1.67 -2.73 -2.27"]}}, "lone_adatom": {"binding_against_the_free_atom_eV": {"r²SCAN+rVV10": 1.36, "PBEsol": 1.19, "rev-vdW-DF2": 1.15}, "in_r²SCAN+rVV10": {"each_atom's_nearest_in_the_slab_ang": ["O 2.23"], "heights_over_the_clean_slab's_highest_atom_but_H_ang": [1.69], "largest_move_of_a_slab_atom_but_H_ang": 0.33, "bader_charge_e": 0.18, "atoms'_Hirshfeld_moments_muB": [0.5], "moment_of_the_cell_muB": 1.0, "highest_filled_and_lowest_empty_level_on_the_mesh_from_the_vacuum_eV": [-4.9, -4.19]}}, "free_atom's_unpaired_electrons": {"r²SCAN+rVV10": 1.0, "PBEsol": 1.0, "rev-vdW-DF2": 1.0, "HSE06+D3(BJ)": 1.0}, "bulk_metal_cohesive_energy_eV": {"r²SCAN+rVV10": 3.17, "PBEsol": 3.09, "rev-vdW-DF2": 2.77}, "clean_slab_in_r²SCAN+rVV10": {"band_edges_from_the_vacuum_on_a_2x2_mesh_through_Gamma_eV": [-5.91, -4.65]}, "other_runs": "Those of the lone adatom, the clean slab and the other references are in this pair's record of two atoms, and each smaller cluster's in its own.", "run_times": ["relaxations with a learned potential, and not DFT, 4 runs (131 atoms): 1 to 13 s each on one shared H100.", "search for a cluster's structures on the learned potential PET-MAD-S v1.6.0 (131 atoms): 656 s on 8 vCPUs (AMD EPYC).", "search for a cluster's structures on the learned potential PET-OMat-S v1.0.0 (131 atoms): 388 s on 8 vCPUs (Intel Xeon).", "r²SCAN+rVV10 points of a first look at a cluster, in the DFT code, 8 runs (131 atoms): 142 to 715 s each on 8 vCPUs (AMD EPYC, AMD EPYC 9755, Intel Xeon).", "r²SCAN+rVV10 points of a first look at a cluster (first steps chosen on PET-MAD-S v1.6.0, corrected to them), in the DFT code, 4 runs (131 atoms): 175 to 416 s each on 8 vCPUs (AMD EPYC, AMD EPYC 9755, Intel Xeon).", "r²SCAN+rVV10 points of a first look at a cluster (first steps chosen on PET-OMat-S v1.0.0, corrected to them), in the DFT code, 5 runs (131 atoms): 188 to 629 s each on 8 vCPUs (AMD EPYC, AMD EPYC 9755).", "r²SCAN+rVV10 points that relax a cluster (first steps chosen on PET-OMat-S v1.0.0, corrected to them), in the DFT code, 3 runs (131 atoms): 45 to 375 s each on 8 vCPUs (AMD EPYC, Intel Xeon).", "r²SCAN+rVV10 points that relax a cluster, in the DFT code, 2 runs (131 atoms): 493 to 666 s each on 8 vCPUs (AMD EPYC, Intel Xeon).", "r²SCAN+rVV10 points that relax a cluster, with the search for lower states, in the DFT code (131 atoms): 969 s on 16 vCPUs (Intel Xeon 6975P-C).", "r²SCAN+rVV10 points that relax a cluster, with the search for lower states (first steps chosen on PET-OMat-S v1.0.0, corrected to them), in the DFT code, 2 runs (131 atoms): 1,098 to 2,697 s each on 16 vCPUs (AMD EPYC, Intel Xeon).", "r²SCAN+rVV10 points that relax a cluster, with the search for lower states (first steps chosen on PET-MAD-S v1.6.0, corrected to them), in the DFT code (131 atoms): 1,242 s on 16 vCPUs (AMD EPYC).", "PBEsol points that relax a cluster, with the search for lower states (first steps chosen on PET-OMat-S v1.0.0, corrected to them), in the DFT code, 2 runs (131 atoms): 311 to 556 s each on 16 vCPUs (AMD EPYC, Intel Xeon 6975P-C).", "rev-vdW-DF2 points that relax a cluster, with the search for lower states (first steps chosen on PET-OMat-S v1.0.0, corrected to them), in the DFT code, 2 runs (131 atoms): 479 to 897 s each on 16 vCPUs (AMD EPYC, AMD EPYC 9755).", "r²SCAN+rVV10 single points of a cluster lifted off its slab, with the search for lower states, in the DFT code, 2 runs (3 atoms): 128 to 159 s each on 8 vCPUs (AMD EPYC 9755)."]}